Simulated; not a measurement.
{"formula": "Fr2LiInAs2", "space_group": "Ibam", "property": "orbital make-up of the electronic states", "method": {"name": "r²SCAN+rVV10, with Löwdin's projections of the states", "program": "our DFT code", "known_error": "In our tests on 61 crystals, our DFT code and VASP agreed within 0.05 eV on a centre and 1 point on a share nine times in ten, but another choice of orbitals often changes a share by 10 to 60% of itself, and typically moves a centre by 0.1 eV, or by 0.3 for an early metal's d and 0.7 for a metal's p."}, "notes": ["Our DFT code projects the states on free atoms' orbitals, made orthogonal by Löwdin's method, and our own script averages over energy, so counts and shares are approximate.", "A shell's centre is the mean energy of the middle 80% of its filled states, over all its element's atoms, and its marks are the means around their 10% and 90% points. Its count includes its share of the bonds, so a formally empty shell has one too.", "Energies are from the valence-band top, and states are counted down to −17 eV. A shell may have gaps between its marks, so its centre is a mean and needn't be a level. Weight in a distant band can pull a mark far out, and the centre too.", "The shares of the highest filled and the lowest empty state are means over any states that are degenerate with them. Those within 0.3 eV can differ, since a flatter band nearby can outweigh that state.", "These states are calculated without spin–orbit coupling, which would split In 5p.", "The remaining notes are on the crystal's structure and ground state.", "Nearly all the compounds of Fr from which the hull is built are copies of like elements' compounds, so a missing competing phase is likelier than usual."], "caution": "Some of these results are doubtful; see the notes after them.", "structure": {"cell": {"a": 6.627, "b": 17.281, "c": 6.683}, "sites": [["Fr", "8j", 0.2334, 0.1753, 0], ["Li", "4a", 0, 0, 0.25], ["In", "4b", 0.5, 0, 0.25], ["As", "8j", 0.237, 0.4159, 0]], "relaxed_in": "r²SCAN+rVV10", "starting_structure": "a guess, made by putting other elements into another crystal's structure, with its cell estimated from like compounds, by learned potentials and a fit to DFT's volumes"}, "values": {"filled_shells": {"In 5s": {"electrons_per_atom": 1.1, "centre_eV": -5.54, "lower_mark_eV": -10.8, "upper_mark_eV": -4.3}, "In 5p": {"electrons_per_atom": 1.8, "centre_eV": null, "lower_mark_eV": null, "upper_mark_eV": -1.3}, "As 4s": {"electrons_per_atom": 1.7, "centre_eV": -9.65, "lower_mark_eV": -10.9, "upper_mark_eV": -5.9}, "As 4p": {"electrons_per_atom": 4.3, "centre_eV": -1.44, "lower_mark_eV": -4.1, "upper_mark_eV": -0.4}}, "shares_within_0.3_eV_of_the_valence_band_top_percent": {"As 4p": 92, "In 5p": 1, "the rest": 7}, "shares_within_0.3_eV_of_the_conduction_band_bottom_percent": {"As 4s": 21, "As 4p": 15, "In 5s": 5, "the rest": 59}, "shares_of_the_highest_filled_state_percent": {"As 4p": 95, "the rest": 5}, "shares_of_the_lowest_empty_state_percent": {"As 4s": 25, "As 4p": 7, "In 5s": 4, "the rest": 64}}, "ground_state": {"method": "r²SCAN+rVV10", "program": "our DFT code", "energy_above_hull_meV_per_atom": 0, "magnetic_order": "none"}, "notes_on_the_results": {"notes": ["Part of In 5p lies far down, among the s bands, which pull its lower mark down to −10.2 eV, and can pull its centre too, which comes out at −4.38 eV, so neither is given as a value.", "The rest of the states lies in shells that aren't named, such as most elements' outer s, or in no orbital, as between the atoms. At the conduction-band bottom it is so large that the named shells are a poor description. Most metals' empty p shells aren't projected on, so their neighbours' counts and shares take in part of that weight.", "The remaining notes are on the crystal's structure and ground state.", "At its size, the gap in r²SCAN+rVV10 is typically 20 to 40% too narrow, by our tests, and can be under half the real one."]}, "run_times": {"this_property": ["Our DFT code, r²SCAN+rVV10 single point with density of states (12 atoms, 4×4×4 k-mesh, 9×9×9 k-mesh for the density of states): 61 s on 16 vCPUs (Intel Xeon)."]}}